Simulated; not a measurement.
{"material": "R-3m RbLaSe₂(10-11) on P-4m2 InGaAs₂(100) [zincblende (110)]", "family": "junctions of semiconductors and insulators", "design": {"substrate": "InGaAs2", "film": "RbLaSe2", "fit": 1}, "method": "One abrupt interface between two stoichiometric slabs in vacuum, at 0 K, with the film strained to the substrate. Indices are on the axes of each space group's standard setting. Each crystal was relaxed beforehand in r²SCAN+rVV10 in VASP. The learned potential PET-MAD ranked its faces and endings, and with D3 chose the arrangement, and but for magnetic metals and some other magnets set the film's thinning and inner displacements and each slab's far face, which DFT holds as they are. r²SCAN+rVV10 in our DFT code (PAW, 480 eV, dipole correction) relaxed up to 6 Å on each side of the interface, and the same atoms of each slab alone, for up to three pairs of endings. The values are those of the pair with the highest work of separation less the cost of its two cuts, which is the potential's less what the bare slabs gain in DFT. Band edges are those of the unstrained bulk crystals in HSE06, plus any spin–orbit shift from r²SCAN in VASP, lined up by the atoms' potentials in each slab's middle, and followed to the interface along any field there.", "check_against_measurements": {"summary": "The valence offsets were compared with published measurements on 103 pairs, whatever face was measured, and the conduction offsets on 40, many of them derived from measured gaps. They were 0.91 and 0.93 eV off (root mean square). Half of the valence offsets were within 0.38 eV, but 19 missed by over 1 eV, and the worst by 3.9 eV. Sorted afterwards, those with a face that is said to be made neutral by a partly filled plane, or with a warning of a field, did no better than predicting no change, and those with a gap of over 6 eV were about 1.2 eV off. The work and the dipole are unchecked. About a fifth of the library was added after this comparison: most of its magnets, ordered alloys and semimetals, every crystal of over 24 atoms, and those with Pr, Nd or a noble gas.", "properties": {"valence offset": {"bar": "missed, with a mean error in a change of 0.92 eV, against a bar of 0.35 and 1.76 for predicting no change", "least_change_taken_as_resolved": "0.95 eV"}, "conduction offset": {"bar": "missed, with a mean error in a change of 0.70 eV, against a bar of 0.35 and 1.42 for predicting no change", "least_change_taken_as_resolved": "0.95 eV"}}}, "known_limit": "Our DFT code often warns that a k-mesh, which is shifted off Γ, lacks the crystal's symmetry. For 107 bulk crystals with that warning, the HSE06 gaps were within 0.1 eV of VASP's. Its effect on the slabs is untested.", "warnings": ["Under this face, InGaAs₂'s ordered cell has planes with unlike shares of In and Ga, where a random alloy's are alike. So its bare levels and the values belong to this ordering and ending, and needn't be the alloy's.", "InGaAs₂ is a small ordered cell, which stands for a crystal whose mixed atoms are usually disordered. Its gap and band edges may differ from a random one's by a few tenths of an eV.", "Nothing tests how far the two crystals would react in time, or whether this interface could be grown. Other faces, endings or oxygen contents can give very different values."], "caution": "Some of these results are doubtful; see the notes after them.", "substrate": {"formula": "InGaAs2", "space_group": "P-4m2", "lattice_lengths_A": [4.129, 4.129, 5.929], "face": "(100)", "cells_in_the_ending": 1, "outer_planes_before_relaxing": "GaAs, InAs at 2.1 Å", "on_the_relaxed_bare_face": "each element's outermost atom lies at a depth of 0.0 Å for As, 0.8 Å for Ga and 2.2 Å for In", "hse06_gap_eV": 0.56, "r2scan_rvv10_gap_without_spin_orbit_coupling_eV": 0.33, "spin_orbit_coupling_included": true, "bare_ionisation_energy_eV": 5.18, "bare_electron_affinity_eV": 4.62}, "film": {"formula": "RbLaSe2", "space_group": "R-3m", "lattice_lengths_A": [4.443, 4.443, 23.658], "face": "(10-11)", "cells_in_the_ending": 2, "outer_planes_before_relaxing": "Rb, Se₂ at 0.9 Å, La₂ at 1.9 Å, Se₂ at 2.9 Å", "on_the_relaxed_bare_face": "each element's outermost atom lies at a depth of 0.0 Å for Rb, 0.9 Å for Se and 2.0 Å for La", "note": "The lattice lengths are the unstrained crystal's, and the bare levels the strained film's.", "hse06_gap_eV": 2.87, "r2scan_rvv10_gap_without_spin_orbit_coupling_eV": 2.58, "spin_orbit_coupling_included": true, "bare_ionisation_energy_eV": 4.81, "bare_electron_affinity_eV": 1.94}, "fit": "4 cells of RbLaSe₂(10-11) on 6 of InGaAs₂(100), with [01-1-1] along [010], in 146.9 Å² and 224 atoms; the film is strained by +4.5% and −1.1% in the plane and −0.6% along its normal", "values": {"valence_offset_eV": -1.11, "conduction_offset_eV": 1.2, "work_of_separation_J_per_m2": 0.43, "shortest_distance_across_A": 2.38, "interface_dipole_eV": -1.47, "alignment": "straddling (type I), with the lower conduction edge in InGaAs₂ and the higher valence edge in InGaAs₂"}, "standard_errors": {"valence_offset_eV": 0.13, "conduction_offset_eV": 0.13, "interface_dipole_eV": 0.02, "shortest_distance_across_A": 0.13}, "definitions": {"valence_offset_eV": "The film's valence edge less the substrate's.", "conduction_offset_eV": "The film's conduction edge less the substrate's.", "work_of_separation_J_per_m2": "The energy to part the interface into two relaxed slabs, with the film still strained.", "shortest_distance_across_A": "The shortest distance between an atom of the substrate and one of the film.", "interface_dipole_eV": "How far joining raises the film's levels against the substrate's, from where a common vacuum level puts them.", "standard_errors": "Rough allowances for tied endings, a field in a slab, charge in r²SCAN's bands or a semimetal's gap on the k-mesh. They aren't statistical, and leave out the method's own error."}, "search": ["the learned potential PET-MAD, with D3's dispersion, relaxed 32 placings of 2 pairs of endings, and has a work of separation of 0.43 J/m² for this one", "InGaAs₂ ends, before relaxing and in one cell of its face, in GaAs, InAs at 2.1 Å", "RbLaSe₂(10-11) is made neutral by a partly filled outer plane, and ends, before relaxing and in 2 cells of its face, in Rb, Se₂ at 0.9 Å, La₂ at 1.9 Å, Se₂ at 2.9 Å", "InGaAs₂'s indices are on its ordered cell's axes, and its (100) is the (110) face of its parent zincblende"], "other_endings": ["in the same DFT with InGaAs₂ ending in InAs, GaAs at 2.1 Å, which ranks 0.00 J/m² behind: valence offset −1.36 eV, conduction offset +0.95 eV, dipole −1.50 eV and work of separation 0.43 J/m², with a bare ionisation energy of 4.96 eV for InGaAs₂ and Se–In nearest across (its joined cell's furthest atom, of Rb, moved 3.79 Å; less sure, for a rearranged joined cell)", "another pair of endings ties with the first, in this ranking or in the potential's alone, so its values could have come first"], "bonding": "shortest distance across 2.38 Å (Se–Ga, the film's atom first); contacts within 1.17 times their covalent radii and 0.7 Å of both atoms' shortest: Se–Ga 2.0 per nm² at 2.38–2.53 Å, La–As 2.7 per nm² at 3.13–3.37 Å, Rb–As 3.4 per nm² at 3.35–3.59 Å, Rb–Ga 1.4 per nm² at 3.40–3.46 Å, La–Ga 0.7 per nm² at 3.71 Å, Rb–In 2.0 per nm² at 3.92–4.06 Å", "structure": {"cell_A": [[-8.257, 0.0, 0.0], [-4.129, -17.787, 0.0], [0.0, 0.0, 56.0]], "symbols": "In As Ga As In As Ga As In As Ga As In As Ga As In As Ga As In As Ga As In As Ga As In As Ga As In As Ga As In As Ga As In As Ga As In As Ga As In As Ga As In As Ga As In As Ga As In As Ga As In As Ga As In As Ga As In As Ga As In As Ga As In As Ga As In As Ga As In As Ga As In As Ga As In As Ga As In As Ga As In As Ga As In As Ga As In As Ga As In As Ga As In As Ga As In As Ga As In As Ga As In As Ga As In As Ga As In As Ga As Rb Se Se La La Se Se Rb Rb Se Se La La Se Se Rb Rb Se Se La La Se Se Rb Rb Se Se La La Se Se Rb Rb Se Se La La Se Se Rb Rb Se Se La La Se Se Rb Rb Se Se La La Se Se Rb Rb Se Se La La Se Se Rb Rb Se Se La La Se Se Rb Rb Se Se La La Se Se Rb", "substrate_atoms": 144, "positions_from_the_learned_potential_A": [[-8.26, -12.28, 7.23], [-6.2, -7.76, 6.59], [-6.19, -8.88, 8.79], [-8.26, -10.25, 8.84], [-8.26, -11.86, 10.93], [-6.19, -7.55, 10.91], [-6.19, -8.89, 12.98], [-8.26, -10.26, 12.98], [-8.26, -11.86, 15.05], [-6.19, -7.53, 15.05], [-6.19, -8.89, 17.11], [-8.26, -10.26, 17.11], [-8.26, -11.86, 19.17], [-6.19, -7.53, 19.17], [-6.19, -8.89, 21.24], [-8.26, -10.26, 21.24], [-8.26, -11.86, 23.3], [-6.19, -7.53, 23.3], [-6.21, -8.89, 25.33], [-8.27, -10.25, 25.35], [-8.24, -11.97, 27.31], [-6.22, -7.48, 27.37], [-6.12, -9.43, 28.78], [-8.06, -10.62, 29.5], [-8.26, -6.35, 7.23], [-6.2, -1.83, 6.59], [-6.19, -2.95, 8.79], [-8.26, -4.32, 8.84], [-8.26, -5.93, 10.93], [-6.19, -1.62, 10.91], [-6.19, -2.96, 12.98], [-8.26, -4.33, 12.98], [-8.26, -5.93, 15.05], [-6.19, -1.6, 15.05], [-6.19, -2.96, 17.11], [-8.26, -4.33, 17.11], [-8.26, -5.93, 19.17], [-6.19, -1.6, 19.17], [-6.19, -2.96, 21.24], [-8.26, -4.33, 21.24], [-8.26, -5.93, 23.3], [-6.19, -1.6, 23.3], [-6.19, -2.97, 25.35], [-8.26, -4.37, 25.45], [-8.38, -5.93, 27.63], [-6.21, -1.44, 27.35], [-6.34, -3.38, 28.79], [-8.34, -4.32, 29.8], [-4.13, -12.28, 7.23], [-2.07, -7.76, 6.59], [-2.06, -8.88, 8.79], [-4.13, -10.25, 8.84], [-4.13, -11.86, 10.93], [-2.06, -7.55, 10.91], [-2.06, -8.89, 12.98], [-4.13, -10.26, 12.98], [-4.13, -11.86, 15.05], [-2.06, -7.53, 15.05], [-2.06, -8.89, 17.11], [-4.13, -10.26, 17.11], [-4.13, -11.86, 19.17], [-2.06, -7.53, 19.17], [-2.06, -8.89, 21.24], [-4.13, -10.26, 21.24], [-4.13, -11.86, 23.3], [-2.06, -7.53, 23.3], [-2.07, -8.86, 25.42], [-4.13, -10.25, 25.38], [-4.08, -11.86, 27.44], [-2.1, -7.66, 27.64], [-10.27, -9.48, 29.47], [-4.24, -10.62, 29.73], [-4.13, -6.35, 7.23], [-2.07, -1.83, 6.59], [-2.06, -2.95, 8.79], [-4.13, -4.32, 8.84], [-4.13, -5.93, 10.93], [-2.06, -1.62, 10.91], [-2.06, -2.96, 12.98], [-4.13, -4.33, 12.98], [-4.13, -5.93, 15.05], [-2.06, -1.6, 15.05], [-2.06, -2.96, 17.11], [-4.13, -4.33, 17.11], [-4.13, -5.93, 19.17], [-2.06, -1.6, 19.17], [-2.06, -2.96, 21.24], [-4.13, -4.33, 21.24], [-4.13, -5.93, 23.3], [-2.06, -1.6, 23.3], [-2.05, -2.95, 25.37], [-4.11, -4.35, 25.4], [-4.1, -5.92, 27.53], [-2.07, -1.57, 27.42], [-2.31, -3.05, 29.37], [-4.37, -4.41, 29.67], [-4.13, -0.42, 7.23], [-6.2, -13.69, 6.59], [-6.19, -14.81, 8.79], [-8.26, -16.18, 8.84], [-4.13, -0.01, 10.93], [-6.19, -13.48, 10.91], [-6.19, -14.82, 12.98], [-8.26, -16.19, 12.98], [-4.13, 0.0, 15.05], [-6.19, -13.46, 15.05], [-6.19, -14.82, 17.11], [-8.26, -16.19, 17.11], [-4.13, 0.0, 19.17], [-6.19, -13.46, 19.17], [-6.19, -14.82, 21.24], [-8.26, -16.19, 21.24], [-4.13, 0.0, 23.3], [-6.19, -13.46, 23.3], [-6.18, -14.92, 25.25], [-8.27, -16.22, 25.39], [-8.19, -17.68, 27.58], [-6.13, -13.46, 27.18], [-6.14, -15.03, 28.95], [-8.17, -16.08, 29.75], [-8.26, -0.42, 7.23], [-10.33, -13.69, 6.59], [-10.32, -14.81, 8.79], [-4.13, -16.18, 8.84], [-8.26, -0.01, 10.93], [-10.32, -13.48, 10.91], [-10.32, -14.82, 12.98], [-4.13, -16.19, 12.98], [0.0, 0.0, 15.05], [-10.32, -13.46, 15.05], [-10.32, -14.82, 17.11], [-4.13, -16.19, 17.11], [0.0, 0.0, 19.17], [-10.32, -13.46, 19.17], [-10.32, -14.82, 21.24], [-4.13, -16.19, 21.24], [0.0, 0.0, 23.3], [-10.32, -13.46, 23.3], [-10.33, -14.86, 25.34], [-4.12, -16.24, 25.4], [-4.19, -17.67, 27.61], [-10.32, -13.5, 27.37], [-10.22, -14.64, 29.54], [-4.12, -16.07, 29.8], [-3.12, -1.33, 49.41], [-4.82, -4.09, 48.51], [-10.05, -17.54, 48.55], [-3.67, -15.56, 47.47], [-6.85, -2.29, 47.42], [-0.97, -0.51, 46.63], [-6.05, -13.86, 46.6], [-2.84, -3.54, 45.75], [-8.02, -16.76, 45.82], [-10.98, -15.36, 44.73], [-5.82, -2.0, 44.73], [-8.14, -0.22, 43.82], [-5.04, -13.56, 43.82], [-1.09, -2.88, 42.83], [-6.25, -16.22, 42.83], [-9.21, -14.76, 41.94], [-4.05, -1.42, 41.94], [-11.13, -17.74, 41.03], [-3.91, -13.29, 41.03], [-8.22, -2.62, 40.05], [-5.12, -15.96, 40.05], [-7.37, -14.17, 39.06], [-2.2, -0.83, 39.06], [-9.29, -17.15, 38.16], [-4.13, -3.81, 38.16], [-7.09, -2.35, 37.26], [-3.99, -15.69, 37.26], [-6.34, -13.89, 36.16], [-1.04, -0.51, 36.31], [-7.43, -16.62, 35.1], [-2.2, -3.14, 35.45], [-5.06, -1.85, 34.39], [-10.51, -15.05, 34.25], [-5.65, -13.68, 33.22], [-8.04, -0.25, 33.58], [-6.12, -16.48, 32.34], [-0.92, -3.04, 32.77], [-2.78, -1.4, 31.25], [-9.96, -13.29, 31.5], [-6.06, -0.73, 30.88], [-9.31, -10.22, 49.41], [-11.01, -12.99, 48.51], [-3.85, -8.65, 48.55], [-5.73, -6.66, 47.47], [-4.79, -11.19, 47.42], [-7.16, -9.4, 46.63], [-8.11, -4.97, 46.6], [-9.03, -12.43, 45.75], [-10.08, -7.87, 45.82], [-4.79, -6.47, 44.73], [-3.76, -10.9, 44.73], [-6.07, -9.11, 43.82], [-7.1, -4.67, 43.82], [-7.28, -11.78, 42.83], [-8.32, -7.33, 42.83], [-3.02, -5.86, 41.94], [-10.24, -10.31, 41.94], [-4.94, -8.84, 41.03], [-5.97, -4.4, 41.03], [-6.15, -11.51, 40.05], [-7.19, -7.06, 40.05], [-9.43, -5.28, 39.06], [-8.4, -9.72, 39.06], [-3.1, -8.26, 38.16], [-10.32, -12.7, 38.16], [-5.02, -11.24, 37.26], [-6.05, -6.79, 37.26], [-8.23, -4.97, 36.37], [-7.28, -9.45, 36.27], [-9.43, -7.57, 35.45], [-8.6, -12.05, 35.3], [-3.52, -11.11, 33.91], [-4.14, -6.3, 34.67], [-6.88, -4.64, 33.69], [-6.28, -9.13, 33.45], [-8.4, -7.05, 32.73], [-7.77, -11.59, 32.44], [-10.02, -9.25, 31.92], [-2.36, -5.35, 32.22], [-4.5, -7.44, 31.1]], "relaxed_positions_A": [[-8.26, -12.28, 7.23], [-6.2, -7.76, 6.59], [-6.19, -8.88, 8.79], [-8.26, -10.25, 8.84], [-8.26, -11.86, 10.93], [-6.19, -7.55, 10.91], [-6.19, -8.89, 12.98], [-8.26, -10.26, 12.98], [-8.26, -11.86, 15.05], [-6.19, -7.53, 15.05], [-6.19, -8.89, 17.11], [-8.26, -10.26, 17.11], [-8.26, -11.86, 19.17], [-6.19, -7.53, 19.17], [-6.19, -8.89, 21.24], [-8.26, -10.26, 21.24], [-8.26, -11.86, 23.3], [-6.19, -7.53, 23.3], [-6.21, -8.9, 25.33], [-8.28, -10.25, 25.36], [-8.24, -11.96, 27.34], [-6.22, -7.47, 27.37], [-6.09, -9.44, 28.77], [-8.06, -10.58, 29.52], [-8.26, -6.35, 7.23], [-6.2, -1.83, 6.59], [-6.19, -2.95, 8.79], [-8.26, -4.32, 8.84], [-8.26, -5.93, 10.93], [-6.19, -1.62, 10.91], [-6.19, -2.96, 12.98], [-8.26, -4.33, 12.98], [-8.26, -5.93, 15.05], [-6.19, -1.6, 15.05], [-6.19, -2.96, 17.11], [-8.26, -4.33, 17.11], [-8.26, -5.93, 19.17], [-6.19, -1.6, 19.17], [-6.19, -2.96, 21.24], [-8.26, -4.33, 21.24], [-8.26, -5.93, 23.3], [-6.19, -1.6, 23.3], [-6.19, -2.96, 25.35], [-8.26, -4.38, 25.46], [-8.38, -5.94, 27.64], [-6.2, -1.43, 27.36], [-6.32, -3.4, 28.77], [-8.33, -4.32, 29.8], [-4.13, -12.28, 7.23], [-2.07, -7.76, 6.59], [-2.06, -8.88, 8.79], [-4.13, -10.25, 8.84], [-4.13, -11.86, 10.93], [-2.06, -7.55, 10.91], [-2.06, -8.89, 12.98], [-4.13, -10.26, 12.98], [-4.13, -11.86, 15.05], [-2.06, -7.53, 15.05], [-2.06, -8.89, 17.11], [-4.13, -10.26, 17.11], [-4.13, -11.86, 19.17], [-2.06, -7.53, 19.17], [-2.06, -8.89, 21.24], [-4.13, -10.26, 21.24], [-4.13, -11.86, 23.3], [-2.06, -7.53, 23.3], [-2.07, -8.85, 25.43], [-4.13, -10.24, 25.37], [-4.08, -11.86, 27.44], [-2.11, -7.65, 27.64], [-10.27, -9.48, 29.49], [-4.23, -10.64, 29.73], [-4.13, -6.35, 7.23], [-2.07, -1.83, 6.59], [-2.06, -2.95, 8.79], [-4.13, -4.32, 8.84], [-4.13, -5.93, 10.93], [-2.06, -1.62, 10.91], [-2.06, -2.96, 12.98], [-4.13, -4.33, 12.98], [-4.13, -5.93, 15.05], [-2.06, -1.6, 15.05], [-2.06, -2.96, 17.11], [-4.13, -4.33, 17.11], [-4.13, -5.93, 19.17], [-2.06, -1.6, 19.17], [-2.06, -2.96, 21.24], [-4.13, -4.33, 21.24], [-4.13, -5.93, 23.3], [-2.06, -1.6, 23.3], [-2.04, -2.95, 25.36], [-4.1, -4.34, 25.4], [-4.1, -5.91, 27.52], [-2.06, -1.57, 27.41], [-2.28, -3.05, 29.36], [-4.34, -4.41, 29.67], [-4.13, -0.42, 7.23], [-6.2, -13.69, 6.59], [-6.19, -14.81, 8.79], [-8.26, -16.18, 8.84], [-4.13, -0.01, 10.93], [-6.19, -13.48, 10.91], [-6.19, -14.82, 12.98], [-8.26, -16.19, 12.98], [-4.13, 0.0, 15.05], [-6.19, -13.46, 15.05], [-6.19, -14.82, 17.11], [-8.26, -16.19, 17.11], [-4.13, 0.0, 19.17], [-6.19, -13.46, 19.17], [-6.19, -14.82, 21.24], [-8.26, -16.19, 21.24], [-4.13, 0.0, 23.3], [-6.19, -13.46, 23.3], [-6.18, -14.92, 25.25], [-8.26, -16.22, 25.4], [-8.17, -17.68, 27.6], [-6.13, -13.46, 27.18], [-6.13, -15.03, 28.97], [-8.17, -16.07, 29.77], [-8.26, -0.42, 7.23], [-10.33, -13.69, 6.59], [-10.32, -14.81, 8.79], [-4.13, -16.18, 8.84], [-8.26, -0.01, 10.93], [-10.32, -13.48, 10.91], [-10.32, -14.82, 12.98], [-4.13, -16.19, 12.98], [0.0, 0.0, 15.05], [-10.32, -13.46, 15.05], [-10.32, -14.82, 17.11], [-4.13, -16.19, 17.11], [0.0, 0.0, 19.17], [-10.32, -13.46, 19.17], [-10.32, -14.82, 21.24], [-4.13, -16.19, 21.24], [0.0, 0.0, 23.3], [-10.32, -13.46, 23.3], [-10.32, -14.85, 25.34], [-4.12, -16.24, 25.4], [-4.19, -17.67, 27.62], [-10.32, -13.49, 27.38], [-10.22, -14.64, 29.55], [-4.1, -16.07, 29.81], [-3.13, -1.36, 49.43], [-4.83, -4.12, 48.54], [-10.06, -17.57, 48.58], [-3.68, -15.59, 47.5], [-6.87, -2.32, 47.45], [-0.98, -0.54, 46.66], [-6.06, -13.89, 46.63], [-2.85, -3.57, 45.78], [-8.03, -16.79, 45.84], [-11.0, -15.39, 44.76], [-5.84, -2.03, 44.76], [-8.15, -0.25, 43.85], [-5.05, -13.59, 43.85], [-1.1, -2.91, 42.86], [-6.27, -16.25, 42.86], [-9.22, -14.78, 41.96], [-4.06, -1.44, 41.96], [-11.15, -17.77, 41.06], [-3.92, -13.32, 41.06], [-8.23, -2.64, 40.07], [-5.14, -15.98, 40.07], [-7.38, -14.2, 39.09], [-2.22, -0.86, 39.09], [-9.31, -17.18, 38.19], [-4.15, -3.84, 38.19], [-7.1, -2.37, 37.29], [-4.0, -15.71, 37.29], [-6.34, -13.92, 36.2], [-1.05, -0.55, 36.34], [-7.43, -16.65, 35.11], [-2.21, -3.17, 35.45], [-5.08, -1.88, 34.42], [-10.5, -15.06, 34.27], [-5.68, -13.7, 33.23], [-8.03, -0.26, 33.6], [-6.11, -16.51, 32.37], [-0.91, -3.04, 32.79], [-2.75, -1.4, 31.21], [-10.02, -13.29, 31.49], [-6.07, -0.75, 30.88], [-9.32, -10.25, 49.43], [-11.03, -13.01, 48.54], [-3.87, -8.68, 48.58], [-5.75, -6.69, 47.5], [-4.8, -11.22, 47.45], [-7.17, -9.43, 46.66], [-8.13, -5.0, 46.63], [-9.04, -12.46, 45.78], [-10.1, -7.89, 45.84], [-4.8, -6.5, 44.76], [-3.77, -10.93, 44.76], [-6.09, -9.14, 43.85], [-7.12, -4.7, 43.85], [-7.3, -11.8, 42.86], [-8.33, -7.36, 42.86], [-3.03, -5.89, 41.96], [-10.26, -10.34, 41.96], [-4.95, -8.87, 41.06], [-5.98, -4.43, 41.06], [-6.17, -11.54, 40.07], [-7.2, -7.09, 40.07], [-9.44, -5.31, 39.09], [-8.41, -9.75, 39.09], [-3.11, -8.29, 38.19], [-10.34, -12.73, 38.19], [-5.03, -11.27, 37.29], [-6.07, -6.82, 37.29], [-8.25, -5.0, 36.39], [-7.29, -9.47, 36.3], [-9.45, -7.6, 35.45], [-8.61, -12.07, 35.32], [-3.53, -11.14, 33.98], [-4.15, -6.32, 34.68], [-6.88, -4.68, 33.7], [-6.3, -9.16, 33.46], [-8.41, -7.09, 32.76], [-7.79, -11.63, 32.46], [-10.08, -9.28, 31.94], [-2.36, -5.36, 32.21], [-4.53, -7.43, 31.11]], "largest_force_eV_per_A": 0.04}, "notes_on_the_results": {"warnings": ["RbLaSe₂'s bare levels, and so the dipole, are those of its partly filled plane, and may be far from a real surface's. So may the line-up, where the crystals hardly bond.", "The joined cell has rearranged, moving an atom of Se in RbLaSe₂ by 1.9 Å, and another search could end elsewhere."]}, "run_times": ["structure search with the learned potential PET-MAD and D3 (224 atoms): 641 s on 16 vCPUs (AMD EPYC).", "r²SCAN+rVV10 potentials and edges of a bulk crystal in our DFT code, 2 runs (4 atoms): 5 to 6 s each on 16 vCPUs (AMD EPYC).", "HSE06 band edges of a bulk crystal in our DFT code, 2 runs (4 atoms): 7 to 10 s each on 16 vCPUs (AMD EPYC).", "r²SCAN+rVV10 relaxation of a slab in our DFT code, 5 runs (80 to 224 atoms): 116 to 1,209 s each on 16 vCPUs (AMD EPYC).", "r²SCAN+rVV10 single point of a slab in our DFT code, 2 runs (224 atoms): 259 to 459 s each on 60 vCPUs (AMD EPYC, Intel Xeon).", "r²SCAN+rVV10 single point of a slab in our DFT code, 3 runs (80 to 144 atoms): 112 to 408 s each on 16 vCPUs (AMD EPYC, Intel Xeon)."]}